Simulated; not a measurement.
{"formula": "MnTi6S12", "space_group": "C2/m", "property": "Bader charges", "method": {"name": "r²SCAN, with Bader's analysis of the density", "program": "our DFT code", "known_error": "In our tests on over 100 crystals, our DFT code's and VASP's mean charges of an element differed by 0.01 e in the median, and by about 0.3 e at most, in perchlorates, where our DFT code's match a calculation with all the electrons."}, "notes": ["Sites are numbered by element in the order of the structure's list, and are given only where an element's atoms differ by 0.05 e or more.", "A Bader charge is not an oxidation state: in a salt it's usually smaller, and in an alloy it also counts how the atoms share the space.", "Our own script averages the atoms' charges, and gives any maximum of the density on a bond between two like atoms of a non-metal or metalloid to those atoms.", "Electrons between the atoms, as in an electride, count as an atom's unless the density has a maximum there.", "The remaining notes are on the crystal's structure and ground state.", "Without a U, r²SCAN can turn an insulating sulfide or selenide with moments into a metal, as r²SCAN did GaV₄S₈ in our tests, though most such metals had no gap in HSE06 either.", "r²SCAN can give a metal moments that are too large, or that the real one lacks, and can choose the wrong order."], "caution": "The crystal's structure or ground state is in some doubt; see the notes after the results.", "values": {"mean_charges_e": {"Mn": 1.29, "Ti": 1.81, "S": -1.02}, "charges_of_unlike_sites_e": {"S1": -1.07, "S2": -0.96, "S3": -0.96, "S4": -1.07}, "mean_basin_volumes_Å3": {"Mn": 10.9, "Ti": 8.9, "S": 24.9}}, "structure": {"cell": {"a": 13.29, "b": 10.269, "c": 5.935, "beta": 116.19}, "sites": [["Mn", "2a", 0, 0, 0], ["Ti", "4i", 0.2603, 0, 0.2589], ["Ti", "8j", 0.2483, 0.3334, 0.2547], ["S", "4i", 0.1313, 0, 0.4617], ["S", "4i", 0.3695, 0, 0.0293], ["S", "8j", 0.129, 0.3313, 0.4637], ["S", "8j", 0.1321, 0.1657, 0.9662]], "relaxed_in": "r²SCAN", "starting_structure": "a guess, made by putting other elements into another crystal's structure, and relaxing or resizing it with learned potentials"}, "ground_state": {"method": "r²SCAN", "program": "our DFT code", "energy_above_hull_meV_per_atom": 0, "magnetic_order": "ferromagnetic", "kind_of_order_is_decided_in_this_method": false}, "notes_on_the_results": {"notes": ["The remaining notes are on the crystal's structure and ground state.", "The magnetic order is undecided, since the lowest states are too close to rank with confidence."]}, "run_times": {"this_property": ["Our DFT code, r²SCAN single point with Bader charges (19 atoms, 704 k-points, spin-polarised): 2.9 min on 16 vCPUs (AMD EPYC)."]}}